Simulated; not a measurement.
{"reaction": "Mo(acac)3 + H → Mo(CH3C(O)CHC(CH2)O)(acac)2 + H2", "what": "Abstraction in the gas: H takes H from C.", "abbreviations": {"acac": "acetylacetonate, C5H7O2"}, "about": "One reaction of two uncharged molecules in the gas. The first is a precursor for atomic layer or chemical vapour deposition, a fragment of one or the product of its earlier exchanges, and the other a co-reactant, etchant, by-product or radical that it may meet. Such reactions run where doses overlap, and are only analogues of those on a surface. The reaction was listed by rule, so the same pair may react faster in another way, and its molecules may never have been made. Each is taken as a monomer, though some, such as BH3 and many of Al's, dimerise. Formulas show which atoms are joined, and no multiple bonds.", "method": {"program": "PySCF 2.15.1, in Gaussian basis sets with density fitting. Elements beyond Kr have scalar-relativistic core potentials, and lighter ones no relativity.", "search": "The learned potential OrbMol-v2 searched each molecule's shapes, conformers and spins. It sought the path from random guesses with the bonds half made, and by drawing the free molecules together, and followed each saddle down on both sides. Isomers of one complex are taken to interconvert freely.", "structures": "The lowest few forms of each molecule and the lowest path's saddles were relaxed in ωB97X-D3(BJ), in def2-TZVP with def2-SVP on C and H. So were that path's intermediates, and the reactants' complex and the deepest one where the potential binds them by over 34 kJ/mol, in one whole spin. That functional also gave the harmonic vibrations (by finite differences), the dipoles, the Mayer bond orders and the Hirshfeld charges, whose free atoms are spherical, spin-restricted Hartree–Fock ones.", "energies": "Single points on those structures in def2-TZVPD, with no counterpoise correction. ωB97M-V is the main method, and each molecule has the spin that is lowest in it. Open shells are unrestricted, and so is a singlet saddle, pair's complex or molecule with a partly filled d shell, where ωB97X-D3(BJ) finds that lower. Those states were tested for stability only in that functional, from which the others start. The d⁰ molecules of Cr, Ru and Os were tested too, unless a doubt says otherwise, but are taken as open shells only where all four functionals prefer that by 8 kJ/mol or more, since exact exchange favours it. Other singlet molecules are restricted and untested. r²SCAN has no exact exchange, and usually puts barriers too low. Spin–orbit coupling is left out, but for the levels of free O, OH and halogen atoms, which are from separate first-order PBE0 runs in our DFT code.", "thermal_terms": "Ideal gases at 1 bar, of rigid rotors with unscaled harmonic vibrations, each in one conformer. The entropy of modes under about 100 cm⁻¹ is damped by Grimme's formula. All the methods share these terms."}, "known_errors": ["Against measurements on small molecules, ωB97M-V missed three of our five marks. Its reaction enthalpies are off by 7 kJ/mol on average (8%) in 27 cases with no transition metal, which passed, and by 20 (24%) in 14 with one, which missed. Its 16 rates of abstraction are off threefold on average, which passed. Its 12 other rates are off twentyfold, and their changes between like cases by 106%, which missed. The worst are its only two of transition metals: Ti(NMe2)4 with NH3 is ten million times too slow, for no known reason, and Fe(CO)4 with H2, which changes spin, 20,000 times too fast. Its 20 activation energies are off by 7 kJ/mol (42%), which missed. In that order CCSD(T), which lacks that Ti case, is off by 6%, 16%, elevenfold, eightfold and 21%. Four more cases have no calculated rate. Nearly all the rates are of silanes and germanes, and none is of Mo, W, Ru, Rh or Ir, nor of an exchange between centres, a silylation, an addition to an oxo or a transfer of O.", "In 47 random cases with a rate, most of them small, a separate search from other random starts gave one over ten times higher in 1 (2%), by 300,000 times, and over ten times lower in 2.", "DFT refines only the potential's lowest saddle for a stage, unless that fails. "], "molecules": {"Mo(acac)3": {"spin": "quartet", "reacting_bonds": ["C–H 1.10 Å, order 0.95"], "charges_e": ["Mo +0.62", "C -0.11"], "dipole_D": 0.01, "symmetry_number": 6}, "H": {"spin": "doublet", "dipole_D": 0.0, "symmetry_number": 1}, "Mo(CH3C(O)CHC(CH2)O)(acac)2": {"spin": "triplet", "other_spins_over_it_kJ_mol": {"singlet, as one determinant that mixes spins (⟨S²⟩ is 1.00 in ωB97M-V), so the pure spin's gap can be twice this": {"ωB97M-V": 35.5, "PW6B95-D3(BJ)": 31.8, "PBE0-D3(BJ)": 33.4, "r²SCAN-D4": 34.6}}, "charges_e": ["Mo +0.78"], "dipole_D": 4.3, "symmetry_number": 1}, "H2": {"spin": "singlet", "reacting_bonds": ["H–H 0.76 Å, order 1.00"], "dipole_D": 0.0, "symmetry_number": 2}}, "reaction_enthalpy_at_298_K_kJ_mol": {"ωB97M-V": -68.9, "PW6B95-D3(BJ)": -82.8, "PBE0-D3(BJ)": -63.5, "r²SCAN-D4": -89.7, "range": "26.2 kJ/mol, 34% of their mean size", "signs": "agree"}, "of_which_zero_point_kJ_mol": -3.0, "reaction_entropy_at_298_K_J_mol_K": -1.8, "ωB97M-V_reaction_free_energy_at_1_bar_kJ_mol": {"100 °C": -68.8, "200 °C": -69.7, "300 °C": -70.7, "400 °C": -71.8}, "paths": [{"whole_spin": "triplet", "tries": 200, "path": "The lowest found, which DFT didn't confirm whole, so it has no rate. A lower one may exist.", "stages": [{"no_saddle_in_DFT": "The potential has one between the reactants' complex and the products' complex. Its run crashed, or ran out of time or memory."}]}], "run_times": ["search over shapes, conformers and spins, with the learned potential OrbMol-v2, 2 runs (42 to 43 atoms): 187 to 224 s each on 16 vCPUs (Intel Xeon).", "ωB97X-D3(BJ) relaxations and vibrations, and single points in four functionals, in PySCF, 2 runs (42 to 43 atoms): 48,192 to 56,734 s each on 32 vCPUs (AMD EPYC).", "ωB97X-D3(BJ) relaxations and vibrations, and single points in four functionals, in PySCF, 2 runs (1 to 2 atoms): 3 to 8 s each on 4 vCPUs (AMD EPYC).", "search over shapes, conformers and spins, with the learned potential OrbMol-v2 (2 atoms): 12 s on 4 vCPUs (Intel Xeon).", "search for a reaction's path, with the learned potential OrbMol-v2 (44 atoms): 1,883 s on 16 vCPUs (Intel Xeon).", "a saddle search in PySCF, with no result as it passed its time limit: 60,004 s on 32 vCPUs (AMD EPYC).", "search for a reaction's path, with the learned potential OrbMol-v2 (44 atoms): 1,769 s on 32 vCPUs (Intel Xeon)."]}